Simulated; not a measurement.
{"property": "how strain changes a point defect's energies", "host": "4H-SiC", "formula": "SiC", "defect": "Ge on a site of Si", "symbol": "Ge_Si", "method": "Plane-wave PAW DFT, in a supercell of 160 sites with one k-point away from Γ, Gaussian smearing of 0.01 eV and no symmetry, at 0 K and without vibrations, dispersion or spin–orbit coupling. Each charge starts from its own lowest site, structure and spin, which a search of many sites, rebonded shapes and random moves had found in r²SCAN and HSE06, without strain and with an older build. HSE06 relaxed the atoms to 0.005 eV/Å without strain, and to 0.01 at each strain of the series. DD-r²SCAN and r²SCAN each moved the atoms again, without strain. Each method has its own lattice and elastic constants, and its cutoff's middle is 390 eV in HSE06, 450 eV in DD-r²SCAN and 450 eV in r²SCAN. DD-r²SCAN is a dielectric-dependent global hybrid on r²SCAN, whose 15.1% of exact exchange is the inverse of r²SCAN's optical permittivity. G₀W₀ gives only the slope of the host's gap, on r²SCAN's orbitals and lattice and among 6×6×2 k-points. Each relaxed cell was searched for lower electronic states. A strained one starts from the unstrained structure and magnetic order, so another form may come lower under strain. Dipoles come from the stress less the perfect supercell's, averaged over the defect's own symmetry.", "known_error": "Against measurements, and as a share of their mean size, HSE06 missed the volumes of 12 dopants in Si, Ge, GaAs and diamond by 20% on average, the pressure shifts of 16 levels in Si, Ge, GaAs and InP by 19%, and the traceless dipoles of 6 defects in Si and diamond by 26%, with every clear sign right. Most of those levels' shifts are largely the band's own. No other host was checked, and so no oxide or nitride.", "definitions": "Strain and stress are positive in tension. The conventional cell's a lies along x and its b in the plane of x and y, and tensors are listed as xx, yy, zz, yz, xz and xy. The elastic dipole is minus the formation energy's slope in the strain, with the atoms' chemical potentials fixed. The relaxation volume is that energy's slope in the pressure, where 1 Å³ is 6.24 meV/GPa. It's the crystal's change of volume at a fixed number of sites. An atom's listed neighbours are only its nearest, and may leave out bonds that are over about a tenth longer. Under biaxial strain the crystal is a film on the named plane with a free face, and under uniaxial stress a bar along the named direction with free sides, both by linear elasticity. The values hold only for the printed form and its copies under the host's symmetry. Any form on an unlike site or along an unlike bond (basal instead of along c, or the reverse) wasn't strained, though it can lie close in energy and have slopes of the other sign.", "notes": [], "host_crystal": {"space_group": "P6_3mc", "a_b_c_Å": {"HSE06": [3.073, 3.073, 10.056], "DD-r²SCAN": [3.069, 3.069, 10.048], "r²SCAN": [3.078, 3.078, 10.077]}, "volume_per_atom_Å3": {"HSE06": 10.28, "DD-r²SCAN": 10.25, "r²SCAN": 10.33}, "bulk_modulus_GPa": {"HSE06": 233, "DD-r²SCAN": 235, "r²SCAN": 227}, "elastic_constants_in_HSE06_GPa": {"C11": 528, "C12": 115, "C13": 58, "C33": 577, "C44": 171, "C66": 207}, "band_gap_eV": {"HSE06": 3.15, "DD-r²SCAN": 3.51, "r²SCAN": 2.61}, "gap_under_pressure_meV_per_GPa": {"HSE06": 2.4, "DD-r²SCAN": 3.0, "r²SCAN": 2.2, "G₀W₀": 4.4}}, "states": [{"charge": 0, "net_spin_μB": 0, "structure_in_HSE06": {"point_group_within_0.1_Å": "3m", "in_words": "One Ge has 4 C at 1.95 to 1.96 Å, and lies on a site of Si, which in the perfect crystal has 4 neighbours at a mean 1.89 Å.", "nearest_atoms_Å": ["Ge 0.00 0.00 0.00", "C 1.59 -0.92 -0.65", "C 0.00 1.84 -0.65", "C -1.59 -0.92 -0.65", "C 0.00 0.00 1.96"]}, "Bader_charges_and_volumes_in_HSE06": "Ge +1.59 e and 9.8 Å³; the perfect host's C -2.86 e and 16.3 Å³; the perfect host's Si +2.86 e and 4.3 Å³", "elastic_dipole_eV": {"HSE06": [4.3, 4.3, 4.2, 0.0, 0.0, 0.0], "DD-r²SCAN": [4.3, 4.3, 4.2, 0.0, 0.0, 0.0], "r²SCAN": [4.2, 4.2, 4.2, 0.0, 0.0, 0.0]}, "relaxation_volume_Å3": {"HSE06": 3.0, "DD-r²SCAN": 2.9, "r²SCAN": 3.0}, "slopes_of_the_formation_energy": {"meV_per_%_of_biaxial_strain": {"(0 0 1)": {"HSE06": -78, "DD-r²SCAN": -78, "r²SCAN": -78}}, "meV_per_%_of_strain_under_uniaxial_stress": {"[1 0 0]": {"HSE06": -31, "DD-r²SCAN": -31, "r²SCAN": -31}}}}], "agreement_of_the_methods": "Each of the defect's volumes and slopes has 3 methods. Of the 3 that aren't close to zero, they agree on every sign, and their range is a median 1% of the largest size.", "series_in_HSE06": {"hydrostatic_pressure": {"volume_change_%": [-1.5, 0.0, 1.5], "pressure_GPa": [3.6, 0.0, -3.38], "band_gap_eV": [3.154, 3.146, 3.137], "charge_0": {"change_in_formation_energy_meV": [66, 0, -64], "mean_distance_from_Ge_to_its_4_nearest_C_Å": [1.942, 1.952, 1.962]}}, "biaxial_strain_on_(0 0 1)": {"strain_%": [-2.0, -1.0, 0.0, 1.0, 2.0], "stress_GPa": [-13.71, -6.58, 0.0, 6.06, 11.62], "volume_change_per_unit_strain": 1.8, "band_gap_eV": [2.986, 3.073, 3.146, 3.145, 3.042], "charge_0": {"change_in_formation_energy_meV": [163, 80, 0, -77, -150], "mean_distance_from_Ge_to_its_4_nearest_C_Å": [1.929, 1.941, 1.952, 1.964, 1.976]}}, "uniaxial_stress_along_[1 0 0]": {"strain_%": [-1.0, 0.0, 1.0], "stress_GPa": [-5.12, 0.0, 4.87], "volume_change_per_unit_strain": 0.71, "band_gap_eV": [3.04, 3.146, 3.068], "charge_0": {"change_in_formation_energy_meV": [31, 0, -31], "mean_distance_from_Ge_to_its_4_nearest_C_Å": [1.948, 1.952, 1.957]}}}, "run_times": ["HSE06 relaxation and search for lower states of the perfect supercell, in the DFT code (160 atoms): 23 s on one H100.", "HSE06 relaxation and search for lower states, in the DFT code (160 atoms): 27 s on one H200.", "HSE06 relaxations and searches for lower states under strain of the perfect supercell, in the DFT code, 3 runs (160 atoms): 32 to 58 s each on one H200.", "HSE06 relaxations and searches for lower states under strain, in the DFT code (160 atoms): 104 s on one H200.", "DD-r²SCAN relaxation and search for lower states of the perfect supercell, in the DFT code (160 atoms): 25 s on one H200.", "DD-r²SCAN relaxation and search for lower states, in the DFT code (160 atoms): 28 s on one H200.", "r²SCAN relaxation and search for lower states of the perfect supercell, in the DFT code (160 atoms): 68 s on 8 vCPUs (AMD EPYC).", "r²SCAN relaxation and search for lower states, in the DFT code (160 atoms): 87 s on 8 vCPUs (AMD EPYC)."]}